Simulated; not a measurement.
{"formula": "VPoS2", "space_group": "C2/m", "property": "magnetic ground state among collinear orders", "method": {"name": "r²SCAN+rVV10", "program": "dft", "known_error": "On metals of V to Ni other than oxides and halides in our tests, it told rightly whether a magnet has a net moment or is an antiferromagnet in 82 of 96, made strong magnets' net moments 14% too large on average, and gave moments to 13 of 22 that have no magnetic order."}, "notes": ["The moments are spins alone, and a site's is that within a sphere whose radius is about 0.4 of its atom's shortest bond.", "A label such as V2 counts that element's sites, in the structure's order.", "The values with spin–orbit coupling rest on a further run, with no atom moved and the spins started along c. All the others leave it out.", "The polarisation is averaged over about 0.1 eV.", "Moments that are too large can reverse the polarisation's sign, as they do in iron.", "Nearly all the compounds of Po from which the hull is built are copies of like elements' compounds, so a missing competing phase is likelier than usual.", "In our tests, without rVV10, r²SCAN made most magnetic metals' net moments too large, a few by over half. A weak moment can be several times too large, and even a large one may not be real.", "Without a U, r²SCAN+rVV10 can turn an insulating sulfide or selenide with moments into a metal, as r²SCAN did GaV₄S₈ in our tests, though most such metals had no gap in HSE06 either."], "caution": "Some of these results are doubtful; see the notes after them.", "structure": {"cell": {"a": 11.339, "b": 6.577, "c": 10.846, "beta": 112.04}, "sites": [["V", "4g", 0, 0.2304, 0], ["V", "4i", 0.2363, 0, 0.9914], ["Po", "4i", 0.1033, 0, 0.4423], ["Po", "4i", 0.408, 0, 0.5733], ["S", "4i", 0.1381, 0, 0.1469], ["S", "4i", 0.3692, 0, 0.8679], ["S", "8j", 0.1162, 0.2529, 0.8594]], "relaxed_in": "r²SCAN+rVV10", "starting_structure": "a guess, made by putting other elements into another crystal's structure, with its cell estimated from like compounds, by learned potentials and a fit to DFT's volumes"}, "values": {"magnetic_order": "ferromagnetic", "kind_of_order_is_decided_in_this_method": false, "net_moment_μB_per_formula_unit": 1.1, "magnetisation_T": 0.14, "site_moments_μB": {"V2": 1.03, "V1": 1.19, "S1": -0.09, "S2": -0.07, "S3": -0.09}, "spin_polarisation_at_fermi_level_percent": 51, "with_spin_orbit": {"sizes_of_spin_moments_μB": {"V": {"from": 1.06, "to": 1.22}}, "net_spin_moment_μB_per_formula_unit": 1.16}, "without_it_on_the_same_k_points": {"sizes_of_spin_moments_μB": {"V": {"from": 1.03, "to": 1.19}}, "net_spin_moment_μB_per_formula_unit": 1.09}, "list_of_orders": [{"order": "spins opposed in none of the V–V pairs at 3.27 Å and half at 10.24 Å", "energy_meV_per_magnetic_atom": -0.5}, {"order": "spins opposed in none of the V–V pairs at 3.27 Å and all at 10.24 Å", "energy_meV_per_magnetic_atom": -0.1}, {"order": "parallel spins", "energy_meV_per_magnetic_atom": 0}, {"order": "spins opposed in half of the V–V pairs at 3.27 Å and all at 10.24 Å", "energy_meV_per_magnetic_atom": 22}]}, "ground_state": {"method": "r²SCAN+rVV10", "program": "dft", "energy_above_hull_meV_per_atom": 51}, "notes_on_the_results": {"notes": ["By their coarse meshes of k-points, the list's energies can be several meV off.", "The crystal's relaxation began in space group P2/m with 8 atoms in the primitive cell, and didn't keep that symmetry.", "The magnetic order is undecided, since the lowest states are too close to rank with confidence. One of them has opposed spins and no net moment, and the values are for another.", "This is the lowest state found from 15 collinear starts. The list's distances and energies, per V, are from rougher runs with fewer k-points, on the structure to which parallel spins first relaxed. With the two compared states relaxed and with the full k-points, the best other state (spins opposed in half of the pairs at 3.27 Å and all at 10.24 Å) lies 3.9 meV per V higher. The list leaves out further states, from +28 up.", "Parallel spins gain 12.7 meV per V by a distortion that changes the crystal's symmetry, to which an opposed order led, and the comparison allows for that."]}}